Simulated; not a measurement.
{"reaction": "SiCl3OH + H2O → SiCl2(OH)2 + HCl", "what": "Protolysis in the gas: the OH of H2O takes the place of Cl on Si, and that leaves with its H.", "about": "One reaction of two uncharged molecules in the gas. The first is a precursor for atomic layer or chemical vapour deposition, a fragment of one or the product of its earlier exchanges, and the other a co-reactant, etchant, by-product or radical that it may meet. Such reactions run where doses overlap, and are only analogues of those on a surface. The reaction was listed by rule, so the same pair may react faster in another way, and its molecules may never have been made. Each is taken as a monomer, though some, such as BH3 and many of Al's, dimerise. Formulas show which atoms are joined, and no multiple bonds.", "method": {"program": "PySCF 2.15.1, in Gaussian basis sets with density fitting. Elements beyond Kr have scalar-relativistic core potentials, and lighter ones no relativity.", "search": "The learned potential OrbMol-v2 searched each molecule's shapes, conformers and spins. It sought the path from random guesses with the bonds half made, and by drawing the free molecules together, and followed each saddle down on both sides. Isomers of one complex are taken to interconvert freely.", "structures": "The lowest few forms of each molecule and the lowest path's saddles were relaxed in ωB97X-D3(BJ), in def2-TZVP with def2-SVP on C and H. So were that path's intermediates, and the reactants' complex and the deepest one where the potential binds them by over 34 kJ/mol, in one whole spin. That functional also gave the harmonic vibrations (by finite differences), the dipoles, the Mayer bond orders and the Hirshfeld charges, whose free atoms are spherical, spin-restricted Hartree–Fock ones.", "energies": "Single points on those structures in def2-TZVPD, with no counterpoise correction. ωB97M-V is the main method, and each molecule has the spin that is lowest in it. Open shells are unrestricted, and so is a singlet saddle, pair's complex or molecule with a partly filled d shell, where ωB97X-D3(BJ) finds that lower. Those states were tested for stability only in that functional, from which the others start. The d⁰ molecules of Cr, Ru and Os were tested too, unless a doubt says otherwise, but are taken as open shells only where all four functionals prefer that by 8 kJ/mol or more, since exact exchange favours it. Other singlet molecules are restricted and untested. r²SCAN has no exact exchange, and usually puts barriers too low. Spin–orbit coupling is left out, but for the levels of free O, OH and halogen atoms, which are from separate first-order PBE0 runs in our DFT code.", "CCSD(T)": "On restricted Hartree–Fock orbitals with a frozen core, in def2-TZVPP, plus MP2's change on going to def2-QZVPP. It isn't extrapolated to a complete basis. Transition metals' outer s and p shells, and the d shells of Ga to Br and In to I, are correlated in these valence bases with no counterpoise correction, which overbinds their saddles and complexes (by up to 26 kJ/mol, or 39%, in a few tests in MP2).", "thermal_terms": "Ideal gases at 1 bar, of rigid rotors with unscaled harmonic vibrations, each in one conformer. The entropy of modes under about 100 cm⁻¹ is damped by Grimme's formula. All the methods share these terms.", "rates": "Transition-state theory from the free reactants over each saddle, with Eckart's tunnelling. That is in series with their meeting, as hard spheres 5 Å across, and with the products' parting, by detailed balance with such a meeting (or for a single product, with its falling apart at kT/h). They're forward rates, in the limit of high pressure, with any complex in a steady state. An error of 10 kJ/mol changes one eightfold at 300 °C. The shared entropies' error can be tenfold too, and isn't in the spread."}, "known_errors": ["Against measurements on small molecules, ωB97M-V missed three of our five marks. Its reaction enthalpies are off by 7 kJ/mol on average (8%) in 27 cases with no transition metal, which passed, and by 20 (24%) in 14 with one, which missed. Its 16 rates of abstraction are off threefold on average, which passed. Its 12 other rates are off twentyfold, and their changes between like cases by 106%, which missed. The worst are its only two of transition metals: Ti(NMe2)4 with NH3 is ten million times too slow, for no known reason, and Fe(CO)4 with H2, which changes spin, 20,000 times too fast. Its 20 activation energies are off by 7 kJ/mol (42%), which missed. In that order CCSD(T), which lacks that Ti case, is off by 6%, 16%, elevenfold, eightfold and 21%. Four more cases have no calculated rate. Nearly all the rates are of silanes and germanes, and none is of Mo, W, Ru, Rh or Ir, nor of an exchange between centres, a silylation, an addition to an oxo or a transfer of O.", "In 47 random cases with a rate, most of them small, a separate search from other random starts gave one over ten times higher in 1 (2%), by 300,000 times, and over ten times lower in 2.", "DFT refines only the potential's lowest saddle for a stage, unless that fails. "], "molecules": {"SiCl3OH": {"spin": "singlet", "reacting_bonds": ["Si–Cl 2.01 Å, order 1.25"], "charges_e": ["Si +0.40"], "dipole_D": 1.66, "symmetry_number": 1}, "H2O": {"spin": "singlet", "reacting_bonds": ["H–O 0.96 Å, order 1.00"], "dipole_D": 2.05, "symmetry_number": 2}, "SiCl2(OH)2": {"spin": "singlet", "reacting_bonds": ["Si–O 1.62 Å, order 1.32"], "charges_e": ["Si +0.47"], "dipole_D": 0.47, "symmetry_number": 2}, "HCl": {"spin": "singlet", "reacting_bonds": ["H–Cl 1.28 Å, order 0.99"], "dipole_D": 1.26, "symmetry_number": 1}}, "reaction_enthalpy_at_298_K_kJ_mol": {"ωB97M-V": -21.9, "PW6B95-D3(BJ)": -20.2, "PBE0-D3(BJ)": -16.8, "r²SCAN-D4": -22.8, "CCSD(T)": -23.7, "range": "6.9 kJ/mol, 33% of their mean size", "signs": "agree"}, "of_which_zero_point_kJ_mol": -5.3, "reaction_entropy_at_298_K_J_mol_K": -2.7, "ωB97M-V_reaction_free_energy_at_1_bar_kJ_mol": {"100 °C": -20.9, "200 °C": -20.6, "300 °C": -20.5, "400 °C": -20.5}, "paths": [{"whole_spin": "singlet", "tries": 264, "path": "The lowest found. A lower one may exist.", "stages": [{"saddle_between": "the reactants' complex and the products' complex, by descents in DFT", "imaginary_mode_cm-1": "234i", "enthalpy_over_the_free_reactants_at_298_K_kJ_mol": {"ωB97M-V": 63.0, "PW6B95-D3(BJ)": 64.4, "PBE0-D3(BJ)": 60.7, "r²SCAN-D4": 56.7, "CCSD(T)": 72.2, "range": "15.5 kJ/mol, 24% of their mean size", "signs": "agree"}, "of_which_zero_point_kJ_mol": 7.4, "entropy_at_298_K_J_mol_K": -164.3, "parting": ["Si–Cl 2.57 Å, order 0.52", "H–O 1.04 Å, order 0.70"], "forming": ["Si–O 1.79 Å, order 0.82", "H–Cl 1.82 Å, order 0.29"], "charge_on_the_first_reactants_atoms_e": -0.26, "structure_Å": "O 0.00 0.00 0.00; H 0.26 -0.84 0.41; Si -0.73 1.00 1.04; Cl 0.28 2.02 2.46; Cl -1.30 2.49 -0.28; Cl -0.79 -1.05 2.59; O -2.42 0.70 1.53; H -2.31 -0.21 2.03; H -3.11 0.80 0.85"}], "lowest_complexes_found": [{"what": "the reactants' complex", "enthalpy_over_the_free_reactants_at_298_K_kJ_mol": {"ωB97M-V": -30.2, "PW6B95-D3(BJ)": -28.5, "PBE0-D3(BJ)": -31.4, "r²SCAN-D4": -32.2, "range": "3.7 kJ/mol, 12% of their mean size", "signs": "agree"}, "entropy_at_298_K_J_mol_K": -125.7, "parting": ["Si–Cl 2.04 Å, order 1.18", "H–O 0.97 Å, order 0.98"], "forming": ["Si–O 3.40 Å, order 0.05", "H–Cl 3.21 Å, order 0.00"], "charge_on_the_first_reactants_atoms_e": -0.11}]}], "rates": {"°C": [100, 200, 300, 400], "log10_rate_constant_cm3_per_molecule_and_s": {"ωB97M-V": [-23.8, -21.8, -20.4, -19.5], "PW6B95-D3(BJ)": [-24.0, -21.9, -20.5, -19.6], "PBE0-D3(BJ)": [-23.5, -21.5, -20.2, -19.3], "r²SCAN-D4": [-22.9, -21.1, -19.8, -19.0], "CCSD(T)": [-25.1, -22.8, -21.3, -20.2], "range": [2.2, 1.7, 1.5, 1.2]}, "ωB97M-V_log10_chance_per_collision": [-14.5, -12.6, -11.3, -10.3], "ωB97M-V_limited_at_300_°C_by": "a saddle", "ωB97M-V_tunnelling_factor_at_the_highest_saddle": [1.0, 1.0, 1.0, 1.0]}, "doubts": ["Some of these results are doubtful; see the notes after them."], "notes_on_the_results": {"doubts": ["On the potential the singlet saddle's descent towards the reactants stops in a strained form, about 48 kJ/mol over them. The way between the two wasn't sought, so the barrier may be higher."]}, "run_times": ["search over shapes, conformers and spins, with the learned potential OrbMol-v2, 4 runs (2 to 7 atoms): 10 to 24 s each on 4 vCPUs (AMD EPYC, Intel Xeon).", "ωB97X-D3(BJ) relaxations and vibrations, and single points in four functionals, in PySCF, 2 runs (6 to 7 atoms): 136 to 157 s each on 8 vCPUs (AMD EPYC).", "ωB97X-D3(BJ) relaxations and vibrations, and single points in four functionals, in PySCF, 2 runs (2 to 3 atoms): 8 to 18 s each on 4 vCPUs (AMD EPYC).", "search for a reaction's path, with the learned potential OrbMol-v2, 2 runs (9 atoms): 161 to 288 s each on 16 vCPUs (AMD EPYC).", "ωB97X-D3(BJ) saddle search and vibrations, and single points in four functionals, in PySCF (9 atoms): 732 s on 8 vCPUs (AMD EPYC).", "ωB97X-D3(BJ) relaxation of a complex, its vibrations, and single points in four functionals, in PySCF (9 atoms): 609 s on 8 vCPUs (AMD EPYC).", "CCSD(T) in a triple-zeta basis, and MP2 in that and a quadruple-zeta one, in PySCF, 3 runs (6 to 9 atoms): 209 to 543 s each on 8 vCPUs (AMD EPYC, Intel Xeon).", "CCSD(T) in a triple-zeta basis, and MP2 in that and a quadruple-zeta one, in PySCF, 2 runs (2 to 3 atoms): 4 to 5 s each on 4 vCPUs (AMD EPYC)."]}